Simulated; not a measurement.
{"material": "P6/mmm AlB₂(10-11) on Fm-3m SrCl₂(111)", "family": "metals on semiconductors and insulators", "design": {"substrate": "SrCl2", "film": "AlB2", "fit": 1}, "method": "One abrupt interface between two stoichiometric slabs in vacuum, at 0 K, with the film strained to the substrate. Indices are on the axes of each space group's standard setting. Each crystal was relaxed beforehand in r²SCAN+rVV10 in VASP. The learned potential PET-MAD ranked its faces and endings, and with D3 chose the arrangement, and but for magnetic metals and some other magnets set the film's thinning and inner displacements and each slab's far face, which DFT holds as they are. r²SCAN+rVV10 in our DFT code (PAW, 480 eV, dipole correction) relaxed up to 6 Å on each side of the interface, and the same atoms of each slab alone, for up to three pairs of endings. The values are those of the pair with the highest work of separation less the cost of its two cuts, which is the potential's less what the bare slabs gain in DFT. Band edges are those of the unstrained bulk crystals in HSE06, plus any spin–orbit shift from r²SCAN in VASP, lined up by the atoms' potentials in each slab's middle, and followed to the interface along any field there.", "check_against_measurements": {"summary": "The barriers were compared with published measurements on 249 pairs, whatever face was measured and with a pair's two barriers related by its measured gap, and were 0.45 eV off for electrons and 0.53 for holes (root mean square), with the largest misses on wide gaps. Their differences between two substrates under one metal beat predicting none, though for electrons only narrowly without the gaps of over 5 eV, but those between two metals on one substrate didn't: they were 0.44 eV off against 0.38, though 70% of those measured at 0.2 eV or more had the right sign. The works were compared with those of 62 pairs, mostly from liquid drops on ceramics or glass and then raised by 28% (the median by which the solid metals' calculated surface energies exceed their liquids' measured surface tensions), and were 0.76 J/m² too high on average, most of all on nitrides, SiC and diamond, and their differences were worse than predicting none (1.04 against 0.54 J/m²). The dipole is unchecked. Where two metals' barriers were calculated to differ by 0.65 eV or more, the measured difference was typically a third of that, so a ranking of metals is the calculation's, and may not hold in real contacts. The 25 electron barriers that were calculated at 0.6 eV or less, with 1.5 eV or more for holes, were 0.5 eV too low on average. About a fifth of the library was added after this comparison: most of its magnets, ordered alloys and semimetals, every crystal of over 24 atoms, and those with Pr, Nd or a noble gas. Eleven electron barriers with those metals, seven of them Cr's, were then 0.77 eV off, or 0.43 without Cr on BN, which was 2.2 eV too low. Three more were stopped unfinished.", "properties": {"electron barrier": {"bar": "missed, with an error in a change of substrate of 0.63 eV, against a bar of 0.40 and 1.31 for predicting no change", "least_change_taken_as_resolved": "0.65 eV"}, "hole barrier": {"bar": "missed, with an error in a change of substrate of 0.80 eV, against a bar of 0.40 and 1.71 for predicting no change", "least_change_taken_as_resolved": "0.8 eV"}}, "failed": {"a barrier's change between two metals on one substrate": "an error of 0.44 eV, against a bar of 0.40 and 0.38 for predicting no change", "work of separation": "an error in a change of 1.04 J/m², against a bar of 0.45 and 0.54 for predicting no change"}}, "known_limit": "Against measurements of liquid metals on crystals with a gap, this method's works of separation did worse than predicting no change. They are those of ideal, clean faces, and can be many times the measured ones, above all on diamond, SiC and nitrides. Our DFT code often warns that a k-mesh, which is shifted off Γ, lacks the crystal's symmetry. For 107 bulk crystals with that warning, the HSE06 gaps were within 0.1 eV of VASP's. Its effect on the slabs is untested.", "warnings": ["Nothing tests how far the two crystals would react in time, or whether this interface could be grown. Other faces, endings or oxygen contents can give very different values."], "substrate": {"formula": "SrCl2", "space_group": "Fm-3m", "lattice_lengths_A": [6.962, 6.962, 6.962], "face": "(111)", "cells_in_the_ending": 1, "outer_planes_before_relaxing": "Cl, Sr at 1.0 Å, Cl at 2.0 Å", "on_the_relaxed_bare_face": "each element's outermost atom lies at a depth of 0.0 Å for Cl and 1.1 Å for Sr", "hse06_gap_eV": 6.65, "r2scan_rvv10_gap_without_spin_orbit_coupling_eV": 5.85, "spin_orbit_coupling_included": true, "bare_ionisation_energy_eV": 7.99, "bare_electron_affinity_eV": 1.35}, "film": {"formula": "AlB2", "space_group": "P6/mmm", "lattice_lengths_A": [2.988, 2.988, 3.265], "face": "(10-11)", "cells_in_the_ending": 1, "outer_planes_before_relaxing": "B, Al at 0.3 Å, B at 0.7 Å, B at 2.0 Å", "on_the_relaxed_bare_face": "each element's outermost atom lies at a depth of 0.0 Å for B and 0.0 Å for Al", "note": "The lattice lengths are the unstrained crystal's, and the bare levels the strained film's.", "bare_work_function_eV": 4.52}, "fit": "5 cells of AlB₂(10-11) on 3 of SrCl₂(111), with [4-51-3] along [1-21], in 63.0 Å² and 135 atoms; the film is strained by +2.3% and −1.2% in the plane and −1.0% along its normal", "values": {"electron_barrier_eV": 2.63, "hole_barrier_eV": 4.01, "work_of_separation_J_per_m2": 0.38, "shortest_distance_across_A": 2.42, "interface_dipole_eV": 0.54}, "standard_errors": {}, "definitions": {"electron_barrier_eV": "The substrate's conduction edge less the Fermi level.", "hole_barrier_eV": "The Fermi level less the substrate's valence edge.", "work_of_separation_J_per_m2": "The energy to part the interface into two relaxed slabs, with the film still strained.", "shortest_distance_across_A": "The shortest distance between an atom of the substrate and one of the film.", "interface_dipole_eV": "How far joining raises the film's levels against the substrate's, from where a common vacuum level puts them."}, "search": ["the learned potential PET-MAD, with D3's dispersion, relaxed 32 placings, and has a work of separation of 0.58 J/m² for this one", "SrCl₂ ends, before relaxing and in one cell of its face, in Cl, Sr at 1.0 Å, Cl at 2.0 Å", "AlB₂ ends, before relaxing and in one cell of its face, in B, Al at 0.3 Å, B at 0.7 Å, B at 2.0 Å"], "other_endings": [], "bonding": "shortest distance across 2.42 Å (Al–Cl, the film's atom first); contacts within 1.17 times their covalent radii and 0.7 Å of both atoms' shortest: Al–Cl 1.6 per nm² at 2.42 Å", "structure": {"cell_A": [[0.0, 8.527, 0.0], [-7.384, -4.263, 0.0], [0.0, 0.0, 44.8]], "symbols": "Cl Sr Cl Cl Sr Cl Cl Sr Cl Cl Sr Cl Cl Sr Cl Cl Sr Cl Cl Sr Cl Cl Sr Cl Cl Sr Cl Cl Sr Cl Cl Sr Cl Cl Sr Cl Cl Sr Cl Cl Sr Cl Cl Sr Cl B Al B B Al B B Al B B Al B B Al B B Al B B Al B B Al B B Al B B Al B B Al B B Al B B Al B B Al B B Al B B Al B B Al B B Al B B Al B B Al B B Al B B Al B B Al B B Al B B Al B B Al B B Al B B Al B B Al B B Al B", "substrate_atoms": 45, "positions_from_the_learned_potential_A": [[-2.46, 1.42, 6.99], [-4.93, 2.84, 8.09], [-4.92, 0.0, 9.09], [-4.92, 2.84, 11.09], [-4.92, 0.0, 12.09], [-2.46, 1.42, 13.09], [-4.92, 0.0, 15.1], [-2.46, 1.42, 16.11], [-4.92, 2.84, 17.11], [-2.46, 1.42, 19.12], [-4.92, 2.84, 20.13], [-4.93, -0.03, 21.18], [-4.87, 2.81, 23.09], [-4.95, 0.01, 24.21], [-2.46, 1.42, 25.07], [-4.92, -2.84, 6.99], [-0.0, 2.84, 8.09], [-7.38, -4.26, 9.09], [-0.0, 2.84, 11.09], [0.0, 0.0, 12.09], [-4.92, -2.84, 13.09], [0.0, 0.0, 15.1], [-4.92, -2.84, 16.11], [-7.38, -1.42, 17.11], [-4.92, -2.84, 19.12], [-0.0, 2.84, 20.13], [-0.02, 0.01, 21.15], [-0.01, 2.91, 23.21], [-0.05, 0.04, 24.06], [-5.0, 5.49, 25.05], [-7.38, 1.42, 6.99], [-2.46, 7.1, 8.09], [-2.46, 4.26, 9.09], [-2.46, -1.42, 11.09], [-2.46, 4.26, 12.09], [-0.0, 5.68, 13.09], [-2.46, 4.26, 15.1], [0.0, 5.68, 16.11], [-2.46, 7.11, 17.11], [0.0, 5.68, 19.12], [-2.46, 7.11, 20.13], [-2.44, 4.28, 21.18], [-2.51, -1.44, 23.21], [-2.48, 4.28, 24.2], [-7.25, 1.59, 25.05], [-6.88, -1.14, 37.81], [-1.69, 2.69, 37.65], [-7.06, -2.74, 37.32], [-6.1, -3.29, 35.95], [-6.93, -1.11, 35.6], [-1.92, 2.82, 35.31], [-0.94, 2.26, 33.98], [-6.23, -3.22, 33.64], [-7.1, -1.01, 33.31], [-6.16, -1.55, 31.97], [-1.12, 2.35, 31.65], [-6.42, -3.12, 31.31], [-1.0, 3.99, 29.99], [-6.33, -1.46, 29.69], [-1.26, 2.42, 29.31], [-0.26, 1.86, 27.94], [-1.23, 4.12, 27.68], [-6.38, -1.39, 27.51], [-0.97, 0.57, 37.81], [-3.16, 0.14, 37.65], [-1.15, 7.49, 37.32], [-0.19, 6.94, 35.95], [-1.02, 0.6, 35.6], [-3.4, 0.26, 35.31], [-2.41, -0.3, 33.98], [-0.32, 7.02, 33.64], [-1.19, 0.7, 33.31], [-0.25, 0.15, 31.97], [-2.59, -0.19, 31.65], [-0.5, 7.13, 31.31], [-2.47, 1.43, 29.98], [-0.39, 0.24, 29.65], [-2.72, -0.11, 29.31], [-1.74, -0.69, 27.94], [-2.65, 1.54, 27.47], [-0.41, 0.25, 27.45], [-2.44, 6.54, 37.81], [-4.64, -2.42, 37.65], [-2.63, 4.94, 37.32], [-1.67, 4.39, 35.95], [-2.5, 6.57, 35.6], [-4.87, -2.29, 35.31], [-3.89, 5.67, 33.98], [-1.8, 4.46, 33.64], [-2.67, 6.67, 33.31], [-1.73, 6.12, 31.97], [-4.08, 5.77, 31.66], [-1.98, 4.56, 31.3], [-3.95, -1.12, 29.99], [-1.89, 6.22, 29.69], [-4.24, 5.85, 29.35], [-3.26, 5.3, 28.02], [-4.18, -0.98, 27.68], [-1.98, 6.23, 27.52], [-5.4, 1.42, 37.81], [-0.21, 5.25, 37.65], [-5.58, -0.18, 37.32], [-4.62, -0.73, 35.95], [-5.45, 1.45, 35.6], [-0.44, 5.38, 35.31], [-6.84, 0.55, 33.98], [-4.75, -0.66, 33.64], [-5.62, 1.55, 33.31], [-4.68, 1.0, 31.97], [-7.03, 0.66, 31.66], [-4.93, -0.55, 31.3], [-6.9, 2.3, 29.99], [-4.85, 1.11, 29.67], [-7.18, 0.76, 29.35], [-6.21, 0.19, 28.02], [-7.11, 2.34, 27.46], [-4.9, 1.11, 27.48], [-3.92, 3.98, 37.81], [-6.12, 3.55, 37.65], [-4.11, 2.38, 37.32], [-3.15, 1.83, 35.95], [-3.97, 4.01, 35.6], [-6.35, 3.68, 35.31], [-5.37, 3.11, 33.98], [-3.28, 1.9, 33.64], [-4.15, 4.11, 33.31], [-3.2, 3.56, 31.97], [-5.55, 3.21, 31.65], [-3.46, 2.01, 31.3], [-5.43, 4.84, 29.99], [-3.38, 3.65, 29.67], [-5.7, 3.3, 29.3], [-4.71, 2.73, 27.91], [-5.57, 5.0, 27.45], [-3.41, 3.7, 27.48]], "relaxed_positions_A": [[-2.46, 1.42, 6.99], [-4.93, 2.84, 8.09], [-4.92, 0.0, 9.09], [-4.92, 2.84, 11.09], [-4.92, 0.0, 12.09], [-2.46, 1.42, 13.09], [-4.92, 0.0, 15.1], [-2.46, 1.42, 16.11], [-4.92, 2.84, 17.11], [-2.46, 1.42, 19.12], [-4.92, 2.84, 20.13], [-4.93, -0.03, 21.13], [-4.84, 2.8, 23.06], [-4.94, -0.02, 24.14], [-2.44, 1.41, 25.0], [-4.92, -2.84, 6.99], [-0.0, 2.84, 8.09], [-7.38, -4.26, 9.09], [-0.0, 2.84, 11.09], [0.0, 0.0, 12.09], [-4.92, -2.84, 13.09], [0.0, 0.0, 15.1], [-4.92, -2.84, 16.11], [-7.38, -1.42, 17.11], [-4.92, -2.84, 19.12], [0.0, 2.84, 20.13], [-0.0, 0.0, 21.11], [-0.01, 2.87, 23.14], [-0.01, 0.01, 24.03], [-4.96, 5.52, 24.92], [-7.38, 1.42, 6.99], [-2.46, 7.1, 8.09], [-2.46, 4.26, 9.09], [-2.46, -1.42, 11.09], [-2.46, 4.26, 12.09], [0.0, 5.68, 13.09], [-2.46, 4.26, 15.1], [0.0, 5.68, 16.11], [-2.46, 7.11, 17.11], [0.0, 5.68, 19.12], [-2.46, 7.11, 20.13], [-2.44, 4.28, 21.13], [-2.49, -1.42, 23.14], [-2.45, 4.29, 24.14], [-7.26, 1.54, 24.92], [-6.9, -1.13, 37.88], [-1.71, 2.71, 37.73], [-7.08, -2.73, 37.39], [-6.12, -3.28, 36.02], [-6.95, -1.1, 35.68], [-1.94, 2.83, 35.38], [-0.96, 2.27, 34.06], [-6.25, -3.2, 33.72], [-7.12, -1.0, 33.38], [-6.18, -1.54, 32.04], [-1.13, 2.36, 31.7], [-6.43, -3.11, 31.37], [-1.01, 3.99, 30.04], [-6.34, -1.46, 29.72], [-1.28, 2.43, 29.36], [-0.26, 1.85, 28.01], [-1.23, 4.13, 27.64], [-6.37, -1.41, 27.54], [-0.99, 0.58, 37.88], [-3.18, 0.15, 37.73], [-1.17, 7.51, 37.39], [-0.21, 6.96, 36.02], [-1.04, 0.61, 35.68], [-3.42, 0.28, 35.38], [-2.44, -0.29, 34.06], [-0.34, 7.03, 33.72], [-1.22, 0.71, 33.38], [-0.27, 0.16, 32.04], [-2.6, -0.19, 31.7], [-0.52, 7.14, 31.37], [-2.5, 1.45, 30.03], [-0.4, 0.24, 29.67], [-2.74, -0.1, 29.36], [-1.73, -0.69, 28.01], [-2.7, 1.56, 27.4], [-0.43, 0.26, 27.46], [-2.47, 6.55, 37.88], [-4.66, -2.41, 37.73], [-2.65, 4.95, 37.39], [-1.69, 4.4, 36.02], [-2.52, 6.58, 35.68], [-4.89, -2.28, 35.38], [-3.91, 5.68, 34.06], [-1.82, 4.47, 33.72], [-2.69, 6.68, 33.38], [-1.75, 6.13, 32.04], [-4.09, 5.77, 31.71], [-2.0, 4.57, 31.37], [-3.96, -1.11, 30.04], [-1.9, 6.23, 29.72], [-4.23, 5.85, 29.4], [-3.24, 5.28, 28.08], [-4.18, -0.98, 27.64], [-1.96, 6.23, 27.54], [-5.42, 1.43, 37.88], [-0.23, 5.26, 37.73], [-5.6, -0.17, 37.39], [-4.65, -0.72, 36.02], [-5.47, 1.46, 35.68], [-0.46, 5.39, 35.38], [-6.87, 0.56, 34.06], [-4.77, -0.65, 33.72], [-5.65, 1.56, 33.38], [-4.7, 1.02, 32.04], [-7.04, 0.66, 31.71], [-4.95, -0.54, 31.37], [-6.92, 2.3, 30.04], [-4.84, 1.12, 29.7], [-7.18, 0.75, 29.4], [-6.19, 0.17, 28.08], [-7.14, 2.36, 27.45], [-4.92, 1.12, 27.49], [-3.94, 3.99, 37.88], [-6.14, 3.56, 37.73], [-4.13, 2.39, 37.39], [-3.17, 1.84, 36.02], [-3.99, 4.02, 35.68], [-6.37, 3.69, 35.38], [-5.39, 3.12, 34.06], [-3.3, 1.91, 33.72], [-4.17, 4.12, 33.38], [-3.22, 3.57, 32.04], [-5.56, 3.22, 31.7], [-3.48, 2.01, 31.37], [-5.45, 4.85, 30.04], [-3.38, 3.65, 29.7], [-5.71, 3.3, 29.35], [-4.7, 2.72, 27.99], [-5.6, 5.02, 27.45], [-3.42, 3.71, 27.49]], "largest_force_eV_per_A": 0.045}, "run_times": ["structure search with the learned potential PET-MAD and D3 (135 atoms): 170 s on 16 vCPUs (Intel Xeon).", "r²SCAN+rVV10 potentials and edges of a bulk crystal in our DFT code (3 atoms): 4 s on 16 vCPUs (AMD EPYC).", "HSE06 band edges of a bulk crystal in our DFT code (3 atoms): 5 s on 16 vCPUs (AMD EPYC).", "r²SCAN+rVV10 relaxation of a slab in our DFT code, 3 runs (45 to 135 atoms): 19 to 194 s each on 16 vCPUs (AMD EPYC, Intel Xeon).", "r²SCAN+rVV10 single point of a slab in our DFT code, 3 runs (45 to 135 atoms): 41 to 215 s each on 16 vCPUs (AMD EPYC, Intel Xeon)."]}